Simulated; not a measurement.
{"film": "amorphous In₂O₃", "defect": "one H in an oxygen vacancy", "series": "Single H atoms in oxygen vacancies in amorphous In₂O₃, from site to site", "method": "Plane-wave PAW DFT in our DFT code, at the one k-point (¼, ¼, ¼) and at the film's own fixed lattice. r²SCAN found the structures, with the middle of a smooth cutoff at 330 eV in the searches and then at 540 eV. HSE06, DD-PBE0 and HISS are single points at those structures, at 510 eV. DD-PBE0 has 1/ε∞ = 0.243 of exact exchange, by the film's calculated ε∞, and HISS is a double range-separated hybrid. An even number of electrons was relaxed without spin, and then tested for a lower magnetic state in r²SCAN, but in the hybrids only at saddles with a narrow gap. \"HSE06, relaxed\" is no single point, but has each structure converged again in HSE06. At each charge DFT relaxed starting structures about the site, and for a full shell that stayed there a learned potential proposed more. The lowest form at the site was taken, which needn't be the lowest in the cell. Where hops were searched, it then settled, step by step, into any lower minimum that it reaches with its electrons kept, either over less than 0.2 eV or, if that minimum is no hop away, by a way no higher than its lowest hop. Values are for the settled form unless they say otherwise. Only forms with the H on metal were searched, and a hydroxyl beside trapped electrons may lie lower. Further electrons count as the defect's if a metal within 4.2 Å of the H has a good share of them, so their trap may be a new bond beside it. Some starts at −1 moved metals or an O by 1 to 3 Å to make room for one, and how fast such a form arises is unknown. The learned potential followed up only the first round of those starts, and only where that gave a new or lower form. A hop moves an O or H by over 1.5 Å to another site, or changes what an H is bonded to. It keeps any trapped electrons at every minimum and saddle on its way, and in r²SCAN has a barrier back of at least 0.15 eV. Its barrier is r²SCAN's highest saddle over the start, with no zero-point energy or correction for images. Where it has several, those within 0.1 eV of that one were tested too, and some lower ones, as where its prefactor is large. Its rate adds the waiting time over any of them that lengthens the wait by a quarter or more in some method. An untested one may still be the slowest. A rate is along that one way, and counts no time in any minimum but the start. A hop's end may fall further. A single hop may be undone, so these aren't the activation energies of diffusion. Climbing-image nudged elastic bands (NEBs) ran towards the likeliest neighbouring minima. A saddle was sought at each hump, and any that converged was relaxed down both sides, until saddles, or NEBs with no hump, joined the two ends, or a few rounds had run. The lowest hops found are given, with each sort of end in turn. Rates are from harmonic transition-state theory with quantum modes and no thermal expansion, times Skodje and Truhlar's tunnelling factor for a parabolic barrier. A prefactor is one saddle's rate divided by exp(−barrier/kT), so it includes the zero-point energy, which the barrier leaves out. Every method's rate has r²SCAN's prefactor, in which any other mode within 15 cm⁻¹ of zero counts as 15. The modes are the whole cell's, at the lower cutoff. Structures and charges are r²SCAN's. In, Ga and Zn count as bonded to O within 2.65, 2.35 and 2.5 Å, and to H within 2.45, 2.2 and 2.25. A bond to O is broken or made if it passes that by 0.15 Å on both sides. Coordinates are in Å from the O, the vacant site, the H or the middle of two H.", "film's_making": "The film is modelled by 7 cubic, periodic and stoichiometric cells of 180 atoms, with no surface and no hydrogen of their own. A learned potential cooled each from a melt, at 30 K/ps from 1,900 to 700 K, at no pressure. Most compositions were cooled more slowly, but those like this one then tend to crystallise. 5 more of this film's cells were dropped for beginning to crystallise. r²SCAN relaxed the cells to zero pressure, though a cube keeps a shear stress of about 1 GPa, and aged them: it put a vacancy (neutral, and +2) or a proton at each O, or a hydride beside each metal atom, relaxed, undid that and relaxed again, and kept any form that was over 0.04 eV lower with no O–O or metal–metal bond. A wider search can still find lower ones. A sputtered or ALD film isn't made so, and its structure may differ.", "known_errors": "At 34 sites r²SCAN's search was repeated with twice the effort and another seed. Of their 50 lowest barriers, 37 stayed within 0.05 eV. The rest moved by a median of 24%, and three several-fold, mostly as the defect began in another form. At the full cutoff and with opposite finite differences, 12 hops' r²SCAN prefactors moved by 0.08 of a decade (root mean square; 20%), but the harmonic approximation itself wasn't tested. Converged again in cells eight times as large, in r²SCAN at the lower cutoff, 61 barriers moved by 0.10 eV (root mean square; 12% of their mean), and most where the defect rearranges the film widely. Nine more had saddles whose filled level lay over r²SCAN's conduction edge or within 0.3 eV of it, and at least four of those ionised. Even with their electrons kept at the defect, the nine fell by 25% on average (17% in HSE06 at those structures), and two by over 75%. At the same structures, 31 r²SCAN barriers differed in VASP by 0.05 eV (root mean square; 6%). Against the RPA at the same structures, 36 barriers of defects with H were on average 12% lower in r²SCAN, and 7 to 8% in HSE06 and DD-PBE0, while HISS's scattered by 12%. For 24 of bare vacancies, the root mean square difference was 5% in HSE06 and DD-PBE0, 10% in r²SCAN and 14% in HISS.", "lab_check": "We found no measured barrier or rate that is known to be this defect's, so these values are unchecked. Models of films' anneals and transistors' drift that were built on like calculations have missed their tests against measurements.", "cell": {"atoms": "In72 O108", "side_Å": 13.46, "film's_density_g/cm³": 6.77}, "site": "cell 1, site 159 (In3), an O that was chosen at random, apart from its cell's others", "charges": [{"charge": "+1", "start": {"vacant_O_site_in_the_perfect_film": {"its_metals_(and_how_many_O_each_has)": "In at 2.02 Å (5 O), In at 2.10 Å (6 O), In at 2.16 Å (5 O)", "Bader_charge_e": -1.25, "electron's_potential_energy_over_the_mean_at_O_eV": 0.13}, "hydrogen_is": "H on metal", "hydrogen": [{"nearest_O_Å": 2.758, "its_metals": "In at 1.81 Å (5 O), In at 2.14 Å (5 O)", "Bader_charge_e": -0.43}]}, "search": "36 relaxations at neighbouring places, 31 NEBs and 37 saddles", "ionising": "It can give electrons to the conduction band, as it becomes a hydroxyl. In r²SCAN the lowest such way found has its top 2.38 eV over the start. That is only an upper bound, and has no rate, since the band lies well over its true edge at this k-point.", "hops": [{"hop": "from H on metal to a hydroxyl", "saddles_on_the_way": 1, "H_moves_Å": [2.31], "film's_change": {"furthest_move": "O by 1.17 Å", "move_over_0.5_Å": "5 O and 1 In", "bonds_broken": "4 In–O"}, "saddle": {"its_unstable_mode_moves_most": "H", "hydrogen": [{"nearest_O_Å": 1.625, "its_metals": "In at 1.84 Å (3 O), In at 2.42 Å (5 O)", "Bader_charge_e": -0.05}], "atoms_within_3.5_Å_of_the_moving_H_xyz": "H 0.00 0.00 0.00; O 1.11 1.19 -0.04; In -1.19 -1.05 -0.93; In 2.36 -0.47 -0.21; O 1.47 -0.39 -2.19; O -1.38 1.79 -1.71; O -1.09 2.42 1.11; In 0.66 1.75 -2.19; In 0.83 2.29 1.92; O 1.32 0.52 2.88; O -3.20 -0.26 -0.75; O -1.12 -1.38 -3.00", "imaginary_wavenumber_cm⁻¹": 814}, "end": {"hydrogen_is": "a hydroxyl", "hydrogen": [{"nearest_O_Å": 0.981, "next_O_Å": 1.88, "between_those_O_Å": 2.57, "nearest_O's_metals": "In at 2.20 Å (5 O), In at 2.32 Å (6 O), In at 2.35 Å (5 O)", "Bader_charge_e": 0.59}], "trapped_electrons": {"of_the_highest_filled_level": "In with 3 O has 26% (and gains 0.78 e), In with 5 O has 8% (and gains 0.23 e), In with 4 O has 4% (and gains 0.15 e)", "closest_of_those_metals": "In–In at 3.10 Å, against 3.40 in the perfect film"}}, "end_over_the_start_eV": {"r²SCAN": -0.61, "HSE06": -0.7, "DD-PBE0": -0.7, "HISS": -0.56, "HSE06, relaxed": -0.7}, "barrier_eV": {"r²SCAN": 0.96, "HSE06": 0.93, "DD-PBE0": 0.94, "HISS": 1.01, "HSE06, relaxed": 0.95}, "barrier's_range_across_methods": {"eV": 0.08, "percent_of_their_mean": 8}, "zero-point_change_eV": -0.02, "rates": {"100 °C": {"prefactor_THz": 14.0, "log10_of_the_rate_per_second": {"r²SCAN": 0.1, "HSE06": 0.5, "DD-PBE0": 0.5, "HISS": -0.5, "HSE06, relaxed": 0.4}, "range_in_decades": 1.0, "H's_rate_over_D's": 2.1}, "250 °C": {"prefactor_THz": 9.3, "log10_of_the_rate_per_second": {"r²SCAN": 3.7, "HSE06": 4.0, "DD-PBE0": 3.9, "HISS": 3.2, "HSE06, relaxed": 3.8}, "range_in_decades": 0.7, "H's_rate_over_D's": 1.7}, "400 °C": {"prefactor_THz": 7.8, "log10_of_the_rate_per_second": {"r²SCAN": 5.7, "HSE06": 5.9, "DD-PBE0": 5.9, "HISS": 5.3, "HSE06, relaxed": 5.8}, "range_in_decades": 0.6, "H's_rate_over_D's": 1.5}}}, {"hop": "from H on metal to a hydroxyl", "saddles_on_the_way": 1, "H_moves_Å": [2.36], "film's_change": {"furthest_move": "O by 0.95 Å", "move_over_0.5_Å": "5 O", "bonds_broken": "1 In–O", "bonds_made": "1 In–O"}, "saddle": {"its_unstable_mode_moves_most": "H", "hydrogen": [{"nearest_O_Å": 1.512, "its_metals": "In at 1.95 Å (4 O), In at 2.26 Å (5 O)", "Bader_charge_e": -0.1}], "atoms_within_3.5_Å_of_the_moving_H_xyz": "H 0.00 0.00 0.00; O 0.15 -0.72 1.32; In -0.79 0.42 -1.73; In 2.15 0.59 -0.35; In -0.79 -2.35 0.45; O 1.76 1.50 1.88; O -1.95 -1.95 -1.18; In 0.11 0.58 2.98; O 1.68 0.67 -2.60; O 3.00 -1.38 -0.43; O -2.89 0.82 -1.53; O 1.93 2.69 -0.76", "imaginary_wavenumber_cm⁻¹": 1006}, "end": {"hydrogen_is": "a hydroxyl", "hydrogen": [{"nearest_O_Å": 0.971, "next_O_Å": 2.63, "between_those_O_Å": 3.57, "nearest_O's_metals": "In at 2.26 Å (5 O), In at 2.35 Å (6 O), In at 2.40 Å (5 O)", "Bader_charge_e": 0.55}], "trapped_electrons": {"of_the_highest_filled_level": "In with 3 O has 27% (and gains 0.72 e), In with 5 O has 10% (and gains 0.32 e)", "closest_of_those_metals": "In–In at 3.08 Å, against 3.37 in the perfect film"}}, "end_over_the_start_eV": {"r²SCAN": -0.26, "HSE06": -0.35, "DD-PBE0": -0.34, "HISS": -0.23, "HSE06, relaxed": -0.35}, "barrier_eV": {"r²SCAN": 1.04, "HSE06": 1.04, "DD-PBE0": 1.04, "HISS": 1.23, "HSE06, relaxed": 1.03}, "barrier's_range_across_methods": {"eV": 0.2, "percent_of_their_mean": 19}, "zero-point_change_eV": -0.08, "rates": {"100 °C": {"prefactor_THz": 600.0, "log10_of_the_rate_per_second": {"r²SCAN": 0.7, "HSE06": 0.8, "DD-PBE0": 0.7, "HISS": -1.9, "HSE06, relaxed": 0.9}, "range_in_decades": 2.8, "H's_rate_over_D's": 2.7}, "250 °C": {"prefactor_THz": 280.0, "log10_of_the_rate_per_second": {"r²SCAN": 4.4, "HSE06": 4.5, "DD-PBE0": 4.4, "HISS": 2.6, "HSE06, relaxed": 4.5}, "range_in_decades": 2.0, "H's_rate_over_D's": 1.9}, "400 °C": {"prefactor_THz": 210.0, "log10_of_the_rate_per_second": {"r²SCAN": 6.5, "HSE06": 6.6, "DD-PBE0": 6.5, "HISS": 5.1, "HSE06, relaxed": 6.6}, "range_in_decades": 1.5, "H's_rate_over_D's": 1.7}}}, {"hop": "from H on metal to a hydroxyl", "saddles_on_the_way": 1, "H_moves_Å": [2.68], "film's_change": {"furthest_move": "In by 0.56 Å", "move_over_0.5_Å": "1 In", "bonds_broken": "1 In–O"}, "saddle": {"its_unstable_mode_moves_most": "H", "hydrogen": [{"nearest_O_Å": 1.544, "its_metals": "In at 1.95 Å (4 O)", "Bader_charge_e": 0.01}], "atoms_within_3.5_Å_of_the_moving_H_xyz": "H 0.00 0.00 0.00; O -0.24 1.44 0.51; In -0.39 -1.29 -1.41; O -0.58 1.09 -2.22; O 2.44 1.08 -0.64; In 1.68 1.73 1.42; In 2.70 -0.99 -0.27; O 2.13 -0.27 1.97; O -2.48 -0.78 -1.31; In -1.65 1.81 2.03; In -0.55 2.95 -1.11; In 1.52 1.20 -2.73; O 2.09 -0.99 -2.42; O -0.61 0.51 3.33", "imaginary_wavenumber_cm⁻¹": 1214}, "end": {"hydrogen_is": "a hydroxyl", "hydrogen": [{"nearest_O_Å": 0.981, "next_O_Å": 1.94, "between_those_O_Å": 2.63, "nearest_O's_metals": "In at 2.13 Å (5 O), In at 2.19 Å (5 O), In at 2.37 Å (5 O)", "Bader_charge_e": 0.61}], "trapped_electrons": {"of_the_highest_filled_level": "In with 3 O has 27% (and gains 0.81 e), In with 5 O has 7% (and gains 0.21 e), In with 4 O has 4% (and gains 0.15 e)", "closest_of_those_metals": "In–In at 3.07 Å, against 3.40 in the perfect film"}}, "end_over_the_start_eV": {"r²SCAN": -0.43, "HSE06": -0.48, "DD-PBE0": -0.47, "HISS": -0.29}, "barrier_eV": {"r²SCAN": 1.13, "HSE06": 1.26, "DD-PBE0": 1.26, "HISS": 1.59, "HSE06, relaxed": 1.27}, "barrier's_range_across_methods": {"eV": 0.46, "percent_of_their_mean": 36}, "zero-point_change_eV": -0.09, "rates": {"100 °C": {"prefactor_THz": 990.0, "log10_of_the_rate_per_second": {"r²SCAN": -0.2, "HSE06": -2.0, "DD-PBE0": -2.0, "HISS": -6.5, "HSE06, relaxed": -2.1}, "range_in_decades": 6.3, "H's_rate_over_D's": 3.5}, "250 °C": {"prefactor_THz": 330.0, "log10_of_the_rate_per_second": {"r²SCAN": 3.7, "HSE06": 2.4, "DD-PBE0": 2.4, "HISS": -0.8, "HSE06, relaxed": 2.3}, "range_in_decades": 4.5, "H's_rate_over_D's": 2.1}, "400 °C": {"prefactor_THz": 220.0, "log10_of_the_rate_per_second": {"r²SCAN": 5.9, "HSE06": 4.9, "DD-PBE0": 4.9, "HISS": 2.4, "HSE06, relaxed": 4.8}, "range_in_decades": 3.5, "H's_rate_over_D's": 1.8}}, "notes": ["At the end, relaxing in HSE06 led to another structure, with a move of 0.8 Å, so that has no value."]}]}], "note_on_the_runs": "A run of rough relaxations has up to four, with the time of all and the steps of the longest.", "run_times": ["rough r²SCAN relaxations of a search, in our DFT code, 9 runs (180 atoms): 293 to 772 s each on 8 vCPUs (AMD EPYC).", "rough r²SCAN bands, with their saddles and descents, in our DFT code, 31 runs (180 atoms): 131 to 1,853 s each on 8 vCPUs (AMD EPYC, Intel Xeon).", "r²SCAN saddle search and single point, in our DFT code, 4 runs (180 atoms): 380 to 1,073 s each on 8 vCPUs (AMD EPYC).", "single points in HSE06, DD-PBE0, HISS, with the search for lower states, in our DFT code, 6 runs (180 atoms): 41 to 126 s each on one H200.", "HSE06 saddle search and single point, in our DFT code, 3 runs (180 atoms): 38 s each on one H200.", "r²SCAN relaxation and single point, in our DFT code, 3 runs (180 atoms): 294 to 382 s each on 8 vCPUs (AMD EPYC).", "HSE06 relaxation and single point, in our DFT code, 3 runs (180 atoms): 23 to 29 s each on one H200.", "the whole cell's rough r²SCAN force constants, by finite differences, in our DFT code, 4 runs (180 atoms): 215 to 246 s each on one H200."]}